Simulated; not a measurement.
{"formula": "Pt2IrTe6", "space_group": "P-31m", "property": "plasma frequency and Fermi velocity", "method": {"name": "r²SCAN+rVV10", "program": "The DFT code and BoltzTraP2 26.3.1", "known_error": "In our tests on 28 metals, its plasma frequencies missed the measured ones by 13% in the median and were mostly too high, most of all in the magnets Fe and FeSn, at 1.7 and 2.6 times the measured."}, "notes": ["BoltzTraP2 interpolated the bands from 146 irreducible k-points. The sums over the Fermi surface are at 300 K, without spin–orbit coupling. The plasma frequency is Drude's, unscreened. All electrons are taken to have one mean free path λ, which isn't calculated. Correlations that make electrons heavier are left out."], "values": {"plasma_frequency_eV": 3.99, "rms_fermi_velocity_1e5_m_per_s": 9.35, "resistivity_times_mean_free_path_1e-16_ohm_m2": 30.4, "lowest_plasma_frequency_eV": 3.16, "highest_plasma_frequency_eV": 4.35, "resistivity_times_mean_free_path_along_best_axis_1e-16_ohm_m2": 26.0, "resistivity_times_mean_free_path_along_worst_axis_1e-16_ohm_m2": 46.4}, "structure": {"cell": {"a": 6.959, "c": 5.299}, "sites": [["Pt", "2c", "1/3", "2/3", 0], ["Ir", "1a", 0, 0, 0], ["Te", "6k", 0.3285, 0, 0.2544]], "relaxed_in": "r²SCAN+rVV10", "starting_structure": "a guess, made by putting other elements into another crystal's structure, and relaxing or resizing it with learned potentials"}, "ground_state": {"method": "r²SCAN+rVV10", "program": "dft", "energy_above_hull_meV_per_atom": 0, "magnetic_order": "none"}, "notes_on_the_results": {"notes": ["The plasma frequency is 4.35 eV in the ab plane and 3.16 along c, with a root mean square of 3.99. On their own k-mesh, these sums have 0.17 states per eV and atom at the Fermi level.", "The resistivity times λ is 26.0 × 10⁻¹⁶ Ω m² in the ab plane and 46.4 along c, with a harmonic mean of 30.4."]}, "run_times": {"this_property": ["r²SCAN+rVV10 single point with band energies, 3 runs (9 atoms, 288 k-points): from 10 s (bands at 56 k-points) to 18 s (bands at 320 k-points) on 16 vCPUs (AMD EPYC), summing to 42 s.", "BoltzTraP2, band interpolation and Boltzmann transport, 2 runs (9 atoms): 8 s (4 bands, 56 irreducible k-points) and 9 s (5 bands, 146 irreducible k-points) on 4 vCPUs (AMD EPYC).", "Together these used 12 vCPU-minutes."]}}